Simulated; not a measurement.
{"property": "energy of slip along a plane", "host": "Cd", "host_structure": "hcp", "slip": "slip by 1/3[1 -1 0 0] on (0 0 0 1)", "series": ["The slip by 1/3[1 -1 0 0] on (0 0 0 1) in hcp crystals", "Slip in hcp Cd"], "definition": "It's the generalised stacking-fault energy: the excess over the perfect crystal, for each unit of area, as the crystal above a plane slips on that below. Its highest value is the unstable fault energy, and isn't a dislocation's Peierls barrier. On the straight path the atoms and the cell relax only along the normal. No atom relaxes along the vector, and the plane keeps its smallest cell, so a lower route may exist.", "method": "r²SCAN, with plane waves and PAW, in a leaning periodic cell of 8 atoms with no vacuum, and one slip plane in its 23 Å. The learned potential PET-MAD mapped 77 shifts, up to 0.6 Å to either side of the straight path. It found no route over 4% lower, and r²SCAN's top fell by under 2% when it was shaken and freed sideways. The plane waves faded out smoothly about a cutoff of 390 eV, with Gaussian smearing of 0.2 eV, and energies are taken to zero width. It was relaxed on 29×29×4 k-points, and its energy is on 41×41×6. The DFT code's search for lower electronic states ran on each final structure, and included magnetic ones. PBEsol, RPBE and LDA repeated the highest points and the end as single points on r²SCAN's structures, at 300, 300 and 300 eV. The structures were scaled by 0.988 for PBEsol, 1.035 for RPBE and 0.973 for LDA, which brings the pure host to that functional's own volume. There is no spin–orbit coupling, and no vibration or temperature. Neighbours are listed out to 3.61 Å, or to 1.22 times the nearest one's distance if that is more.", "known_errors": "The energy of slip hasn't been checked against measurements. Cells half as long again moved six curves' tops by 0.3% on average. A search on a wider grid, with about four times the points, found no lower unbroken path for any of 20 curves drawn at random.", "geometry_r2SCAN": {"vector_in_the_printed_cells_ang": [0.0, 1.71, 0.0], "its_length_ang": 1.71, "gap_between_the_atomic_planes_ang": 2.908}, "straight_path": {"highest_energy_mJ_per_m2": {"r2SCAN": 68.9, "PBEsol": 76.6, "RPBE": 26.9, "LDA": 83.1}, "agreement": "The methods agree on the sign. They span 56.2, or 88% of their mean size.", "its_share_of_the_vector": 0.67, "steepest_slope_r2SCAN_GPa": 1.11, "curve_r2SCAN": {"share_of_the_vector": [0.1, 0.2, 0.3, 0.4, 0.5, 0.6, 0.67, 0.7, 0.8, 0.9, 1.0], "energy_mJ_per_m2": [5.5, 19.7, 37.8, 53.4, 63.4, 68.1, 68.9, 68.8, 66.5, 63.1, 61.2], "restoring_stress_GPa": [0.6, 0.94, 0.98, 0.73, 0.41, 0.13, -0.03, -0.09, -0.22, -0.21, 0.0], "expansion_along_the_normal_ang": [0.0, 0.03, 0.05, 0.06, 0.07, 0.07, 0.07, 0.08, 0.08, 0.08, 0.11], "shortest_distance_across_the_plane_ang": ["Cd–Cd 3.33", "Cd–Cd 3.33", "Cd–Cd 3.33", "Cd–Cd 3.33", "Cd–Cd 3.33", "Cd–Cd 3.33", "Cd–Cd 3.34", "Cd–Cd 3.34", "Cd–Cd 3.36", "Cd–Cd 3.38", "Cd–Cd 3.42"]}, "at_the_highest_point_r2SCAN": {"on_the_coarser_mesh_mJ_per_m2": 69.7, "nearest_inequivalent_atoms": [{"element": "Cd", "height_ang": -4.41, "neighbours_ang": "6 Cd at 2.962, 3 Cd at 3.367, 3 Cd at 3.382", "bader_charge_e": 0.0}, {"element": "Cd", "height_ang": -1.49, "neighbours_ang": "6 Cd at 2.962, 2 Cd at 3.340, 3 Cd at 3.382", "bader_charge_e": 0.0}], "cell_ang": [[2.962, 0.0, 0.0], [1.481, 2.565, 0.0], [0.0, 1.146, 23.336]], "atoms_ang": ["Cd 1.481 0.855 1.417", "Cd 2.962 1.710 4.323", "Cd 1.481 0.855 7.224", "Cd 2.962 1.710 10.142", "Cd 1.481 2.001 13.121", "Cd 2.962 2.856 16.039", "Cd 1.481 2.001 18.940", "Cd 2.962 2.856 21.846"]}}, "energy_at_the_straight_path's_end_mJ_per_m2": {"r2SCAN": 61.2, "PBEsol": 71.4, "RPBE": 24.1, "LDA": 75.0}, "perfect_crystal_r2SCAN": {"space_group": "P6_3/mmc (194)", "unstrained_cell_to_which_the_indices_refer": {"a_ang": 2.962, "b_ang": 2.962, "c_ang": 5.816, "alpha": 90.0, "beta": 90.0, "gamma": 120.0}, "bulk_modulus_at_fixed_shape_and_sites_GPa": 57, "atoms": [{"element": "Cd", "neighbours_ang": "6 Cd at 2.962, 6 Cd at 3.373", "bader_charge_e": 0.0}]}, "run_times": ["r²SCAN relaxation of the perfect crystal, in the DFT code (2 atoms): 18 s on 8 vCPUs (AMD EPYC).", "a search of paths of slip on the learned potential PET-MAD (4 atoms): 20 s on 16 vCPUs (Intel Xeon).", "r²SCAN single points of the perfect crystal, in the DFT code (8 atoms): 72 s on 8 vCPUs (AMD EPYC 9755).", "r²SCAN relaxations and single points along a slip, in the DFT code, 2 runs (8 atoms): 453 to 3,753 s each on 16 vCPUs (AMD EPYC 9755).", "r²SCAN relaxations and single points along a slip, in the DFT code, in which at least one calculation stopped for want of memory (8 atoms): 2,104 s on 16 vCPUs (AMD EPYC 9755).", "PBEsol search for the perfect crystal's volume, in the DFT code (2 atoms): 16 s on 8 vCPUs (Intel Xeon).", "PBEsol single points on r²SCAN's structures, in the DFT code (8 atoms): 200 s on 16 vCPUs (AMD EPYC 9755).", "RPBE search for the perfect crystal's volume, in the DFT code (2 atoms): 25 s on 8 vCPUs (Intel Xeon).", "RPBE single points on r²SCAN's structures, in the DFT code (8 atoms): 456 s on 16 vCPUs (AMD EPYC 9755).", "LDA search for the perfect crystal's volume, in the DFT code (2 atoms): 17 s on 8 vCPUs (Intel Xeon).", "LDA single points on r²SCAN's structures, in the DFT code (8 atoms): 200 s on 16 vCPUs (AMD EPYC 9755)."]}